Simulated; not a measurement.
{"formula": "B4PoO8", "space_group": "C2/c", "property": "band gap", "method": {"name": "HSE06, without phonons or spin–orbit coupling, but for the values that name the coupling", "program": "dft", "known_error": "We have no test against measurement on compounds of Po or At, and in our tests on 56 of Tl, Pb or Bi, HSE06 without spin–orbit coupling missed the measured gap by 0.5 eV on average, and was usually too wide."}, "notes": ["The change that spin–orbit coupling makes to the gap is from HSE06 made self-consistent with it.", "In our tests on 16 gaps under 4 eV, HSE06 with the coupling was 0.2 eV narrower than measured on average, and it can be 1 eV narrower in an ionic crystal.", "Coordinates of k are in the reciprocal axes of the conventional cell.", "The remaining notes are on the crystal's structure and ground state.", "Nearly all the compounds of Po from which the hull is built are copies of like elements' compounds, so a missing competing phase is likelier than usual."], "structure": {"cell": {"a": 15.864, "b": 4.24, "c": 7.359, "beta": 114.6}, "sites": [["B", "8f", 0.1406, 0.1828, 0.4933], ["B", "8f", 0.1956, 0.3036, 0.202], ["Po", "4e", 0, 0.5974, 0.25], ["O", "8f", 0.0506, 0.2717, 0.487], ["O", "8f", 0.1325, 0.3068, 0.3006], ["O", "8f", 0.1564, 0.1484, 0.0127], ["O", "8f", 0.2161, 0.3546, 0.667]], "relaxed_in": "r²SCAN", "starting_structure": "a guess, made by putting other elements into another crystal's structure, with its cell estimated from like compounds, by learned potentials and a fit to DFT's volumes"}, "values": {"band_gap_eV": 5.42, "gap_type": "indirect", "valence_top_at": "zone-boundary point k = (1, 0, 0)", "conduction_bottom_at": "zone-boundary point k = (0.5, 0.5, −0.5)", "least_direct_gap_eV": 5.6, "least_direct_gap_at": "zone-boundary point k = (0.5, 0.5, −0.5)", "band_gap_with_spin_orbit_eV": 4.43, "gap_type_with_spin_orbit": "direct, or nearly so", "least_direct_gap_with_spin_orbit_eV": 4.43}, "ground_state": {"method": "r²SCAN", "program": "dft", "energy_above_hull_meV_per_atom": 0, "band_gap_eV": 4.38, "band_gap_with_spin_orbit_eV": 3.4, "magnetic_order": "none"}, "run_times": {"this_property": ["HSE06 single point with band energies (26 atoms, 36 k-points, bands at 4 k-points): 19 s on 16 vCPUs (Intel Xeon).", "HSE06 single point (26 atoms, 16 k-points): 20 s on 16 vCPUs (Intel Xeon).", "HSE06+SOC single point (26 atoms, 16 k-points): 3.5 min on 16 vCPUs (Intel Xeon).", "Together these used 66 vCPU-minutes."]}}